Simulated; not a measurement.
{"material": "Pm-3m TaIr₃(111) on R-3 ZnPdF₆(01-12)", "family": "metals on semiconductors and insulators", "design": {"substrate": "ZnPdF6", "film": "TaIr3", "fit": 1}, "method": "One abrupt interface between two stoichiometric slabs in vacuum, at 0 K, with the film strained to the substrate. Indices are on the axes of each space group's standard setting. Each crystal was relaxed beforehand in r²SCAN+rVV10 in VASP. The learned potential PET-MAD ranked its faces and endings, and with D3 chose the arrangement, and but for magnetic metals and some other magnets set the film's thinning and inner displacements and each slab's far face, which DFT holds as they are. r²SCAN+rVV10 in our DFT code (PAW, 480 eV, dipole correction) relaxed up to 6 Å on each side of the interface, and the same atoms of each slab alone, for up to three pairs of endings. The values are those of the pair with the highest work of separation less the cost of its two cuts, which is the potential's less what the bare slabs gain in DFT. Band edges are those of the unstrained bulk crystals in HSE06, plus any spin–orbit shift from r²SCAN in VASP, lined up by the atoms' potentials in each slab's middle, and followed to the interface along any field there.", "check_against_measurements": {"summary": "The barriers were compared with published measurements on 249 pairs, whatever face was measured and with a pair's two barriers related by its measured gap, and were 0.45 eV off for electrons and 0.53 for holes (root mean square), with the largest misses on wide gaps. Their differences between two substrates under one metal beat predicting none, though for electrons only narrowly without the gaps of over 5 eV, but those between two metals on one substrate didn't: they were 0.44 eV off against 0.38, though 70% of those measured at 0.2 eV or more had the right sign. The works were compared with those of 62 pairs, mostly from liquid drops on ceramics or glass and then raised by 28% (the median by which the solid metals' calculated surface energies exceed their liquids' measured surface tensions), and were 0.76 J/m² too high on average, most of all on nitrides, SiC and diamond, and their differences were worse than predicting none (1.04 against 0.54 J/m²). The dipole is unchecked. Where two metals' barriers were calculated to differ by 0.65 eV or more, the measured difference was typically a third of that, so a ranking of metals is the calculation's, and may not hold in real contacts. The 25 electron barriers that were calculated at 0.6 eV or less, with 1.5 eV or more for holes, were 0.5 eV too low on average. About a fifth of the library was added after this comparison: most of its magnets, ordered alloys and semimetals, every crystal of over 24 atoms, and those with Pr, Nd or a noble gas. Eleven electron barriers with those metals, seven of them Cr's, were then 0.77 eV off, or 0.43 without Cr on BN, which was 2.2 eV too low. Three more were stopped unfinished.", "properties": {"electron barrier": {"bar": "missed, with an error in a change of substrate of 0.63 eV, against a bar of 0.40 and 1.31 for predicting no change", "least_change_taken_as_resolved": "0.65 eV"}, "hole barrier": {"bar": "missed, with an error in a change of substrate of 0.80 eV, against a bar of 0.40 and 1.71 for predicting no change", "least_change_taken_as_resolved": "0.8 eV"}}, "failed": {"a barrier's change between two metals on one substrate": "an error of 0.44 eV, against a bar of 0.40 and 0.38 for predicting no change", "work of separation": "an error in a change of 1.04 J/m², against a bar of 0.45 and 0.54 for predicting no change"}}, "known_limit": "Against measurements of liquid metals on crystals with a gap, this method's works of separation did worse than predicting no change. They are those of ideal, clean faces, and can be many times the measured ones, above all on diamond, SiC and nitrides. Our DFT code often warns that a k-mesh, which is shifted off Γ, lacks the crystal's symmetry. For 107 bulk crystals with that warning, the HSE06 gaps were within 0.1 eV of VASP's. Its effect on the slabs is untested.", "warnings": ["Nothing tests how far the two crystals would react in time, or whether this interface could be grown. Other faces, endings or oxygen contents can give very different values."], "caution": "Some of these results are doubtful; see the notes after them.", "substrate": {"formula": "ZnPdF6", "space_group": "R-3", "lattice_lengths_A": [4.864, 4.864, 13.649], "face": "(01-12)", "cells_in_the_ending": 1, "outer_planes_before_relaxing": "F, F₂ at 1.2 Å, ZnPd at 1.7 Å, F₂ at 2.3 Å (the cut goes through a plane of F₂, and leaves it partly filled, with F)", "on_the_relaxed_bare_face": "each element's outermost atom lies at a depth of 0.0 Å for F, 1.7 Å for Pd and 1.9 Å for Zn", "hse06_gap_eV": 3.9, "r2scan_rvv10_gap_without_spin_orbit_coupling_eV": 2.19, "spin_orbit_coupling_included": true, "bare_ionisation_energy_eV": 11.01, "bare_electron_affinity_eV": 7.11}, "film": {"formula": "TaIr3", "space_group": "Pm-3m", "lattice_lengths_A": [3.886, 3.886, 3.886], "face": "(111)", "cells_in_the_ending": 1, "outer_planes_before_relaxing": "TaIr₃, TaIr₃ at 2.2 Å", "on_the_relaxed_bare_face": "each element's outermost atom lies at a depth of 0.0 Å for Ir and 0.0 Å for Ta", "note": "The lattice lengths are the unstrained crystal's, and the bare levels the strained film's.", "bare_work_function_eV": 5.44}, "fit": "2 cells of TaIr₃(111) on 2 of ZnPdF₆(01-12), with [10-1] along [01-1-1], in 52.0 Å² and 144 atoms; the film is strained by +2.2% and −2.7% in the plane and +0.3% along its normal", "values": {"electron_barrier_eV": 0.55, "hole_barrier_eV": 3.35, "work_of_separation_J_per_m2": 3.01, "shortest_distance_across_A": 1.87, "interface_dipole_eV": -2.22}, "standard_errors": {}, "definitions": {"electron_barrier_eV": "The substrate's conduction edge less the Fermi level.", "hole_barrier_eV": "The Fermi level less the substrate's valence edge.", "work_of_separation_J_per_m2": "The energy to part the interface into two relaxed slabs, with the film still strained.", "shortest_distance_across_A": "The shortest distance between an atom of the substrate and one of the film.", "interface_dipole_eV": "How far joining raises the film's levels against the substrate's, from where a common vacuum level puts them."}, "search": ["the learned potential PET-MAD, with D3's dispersion, relaxed 32 placings, and has a work of separation of 3.16 J/m² for this one", "ZnPdF₆ ends, before relaxing and in one cell of its face, in F, F₂ at 1.2 Å, ZnPd at 1.7 Å, F₂ at 2.3 Å (the cut goes through a plane of F₂, and leaves it partly filled, with F)", "TaIr₃ ends, before relaxing and in one cell of its face, in TaIr₃, TaIr₃ at 2.2 Å"], "other_endings": [], "bonding": "shortest distance across 1.87 Å (Ta–F, the film's atom first); contacts within 1.17 times their covalent radii and 0.7 Å of both atoms' shortest: Ta–F 3.8 per nm² at 1.87 Å, Ir–F 11.5 per nm² at 2.06–2.25 Å", "structure": {"cell_A": [[0.0, 5.347, 0.0], [-9.729, 0.0, 0.0], [0.0, 0.0, 48.0]], "symbols": "F F F Zn Pd F F F F F F Zn Pd F F F F F F Zn Pd F F F F F F Zn Pd F F F F F F Zn Pd F F F F F F Zn Pd F F F F F F Zn Pd F F F F F F Zn Pd F F F F F F Zn Pd F F F F F F Zn Pd F F F F F F Zn Pd F F F F F F Zn Pd F F F Ta Ir Ir Ir Ta Ir Ir Ir Ta Ir Ir Ir Ta Ir Ir Ir Ta Ir Ir Ir Ta Ir Ir Ir Ta Ir Ir Ir Ta Ir Ir Ir Ta Ir Ir Ir Ta Ir Ir Ir Ta Ir Ir Ir Ta Ir Ir Ir", "substrate_atoms": 96, "positions_from_the_learned_potential_A": [[-4.17, 2.52, 6.89], [-1.56, 3.33, 8.05], [-0.88, 0.67, 8.04], [-2.36, 4.96, 8.79], [-4.88, 2.31, 8.6], [-4.03, 3.96, 9.14], [-3.33, 1.28, 9.12], [-0.75, 2.07, 10.41], [-1.61, 4.76, 10.58], [-3.97, 0.15, 11.7], [-3.23, 2.87, 11.72], [-4.88, 1.85, 12.26], [-2.43, 4.52, 12.3], [-1.64, 0.83, 12.85], [-0.87, 3.56, 12.87], [-3.2, 4.28, 14.04], [-4.1, 1.62, 14.13], [-1.56, 2.34, 15.31], [-0.8, 5.07, 15.32], [-2.43, 4.05, 15.88], [-4.86, 1.38, 15.88], [-4.07, 3.04, 16.44], [-3.3, 0.42, 16.45], [-0.77, 1.15, 17.63], [-1.66, 3.83, 17.72], [-4.0, 4.55, 18.89], [-3.23, 1.94, 18.91], [-4.86, 0.92, 19.47], [-2.43, 3.59, 19.47], [-1.64, 5.25, 20.02], [-0.87, 2.63, 20.04], [-3.2, 3.36, 21.21], [-4.1, 0.7, 21.3], [-1.56, 1.42, 22.48], [-0.8, 4.15, 22.49], [-2.42, 3.13, 23.0], [-4.86, 0.44, 23.04], [-4.09, 2.15, 23.52], [-3.31, 4.8, 23.63], [-0.72, 0.47, 24.88], [-1.72, 3.23, 25.18], [-4.55, 5.2, 27.92], [-3.61, 1.17, 25.73], [-5.39, 0.8, 26.42], [-3.1, 2.85, 26.54], [-2.08, 4.16, 27.7], [-1.97, 1.22, 28.04], [-4.56, 2.47, 27.86], [-9.03, 2.52, 6.89], [-6.42, 3.33, 8.05], [-5.75, 0.67, 8.04], [-7.23, 4.96, 8.79], [-0.01, 2.31, 8.6], [-8.9, 3.96, 9.14], [-8.2, 1.28, 9.12], [-5.62, 2.07, 10.41], [-6.48, 4.76, 10.58], [-8.84, 0.15, 11.7], [-8.1, 2.87, 11.72], [-0.01, 1.85, 12.26], [-7.29, 4.52, 12.3], [-6.5, 0.83, 12.85], [-5.73, 3.56, 12.87], [-8.06, 4.28, 14.04], [-8.96, 1.62, 14.13], [-6.43, 2.34, 15.31], [-5.66, 5.07, 15.32], [-7.3, 4.05, 15.88], [0.0, 1.38, 15.88], [-8.93, 3.04, 16.44], [-8.17, 0.42, 16.45], [-5.63, 1.15, 17.63], [-6.53, 3.83, 17.72], [-8.86, 4.55, 18.89], [-8.09, 1.94, 18.91], [0.0, 0.92, 19.47], [-7.3, 3.59, 19.47], [-6.5, 5.25, 20.02], [-5.73, 2.63, 20.04], [-8.06, 3.36, 21.21], [-8.96, 0.7, 21.3], [-6.43, 1.42, 22.48], [-5.66, 4.15, 22.49], [-7.28, 3.14, 22.98], [-9.71, 0.48, 23.04], [-8.84, 2.11, 23.62], [-8.1, 4.88, 23.54], [-5.68, 5.22, 24.76], [-6.43, 2.28, 25.46], [-8.79, 3.75, 25.59], [-9.36, 5.27, 27.89], [-0.63, 4.58, 26.35], [-8.01, 2.34, 26.63], [-6.82, 3.98, 28.03], [-6.91, 1.12, 27.79], [-9.54, 2.63, 27.87], [-3.77, 3.93, 41.06], [-6.21, 5.28, 41.09], [-3.82, 1.26, 41.11], [-6.21, 2.58, 41.09], [-5.39, 1.26, 38.96], [-2.94, 5.27, 38.9], [-5.37, 3.94, 38.9], [-2.94, 2.6, 38.89], [-6.98, 3.94, 36.65], [-4.54, 2.6, 36.65], [-6.98, 1.26, 36.65], [-4.55, 5.27, 36.65], [-3.72, 3.94, 34.44], [-6.15, 5.27, 34.41], [-3.71, 1.26, 34.4], [-6.15, 2.6, 34.41], [-5.33, 1.26, 32.09], [-2.9, 5.27, 32.16], [-5.32, 3.93, 32.15], [-2.89, 2.6, 32.15], [-2.06, 1.26, 29.91], [-4.47, 2.6, 29.97], [-6.93, 1.26, 29.97], [-4.48, 5.25, 29.97], [-8.64, 1.26, 41.06], [-1.35, 2.61, 41.09], [-8.69, 3.93, 41.11], [-1.35, 5.26, 41.09], [-0.52, 3.94, 38.96], [-7.81, 2.6, 38.9], [-0.51, 1.26, 38.9], [-7.81, 5.27, 38.89], [-2.11, 1.26, 36.65], [-9.41, 5.27, 36.65], [-2.11, 3.94, 36.65], [-9.41, 2.6, 36.65], [-8.58, 1.26, 34.44], [-1.28, 2.6, 34.41], [-8.57, 3.94, 34.4], [-1.28, 5.27, 34.41], [-0.46, 3.94, 32.09], [-7.75, 2.59, 32.15], [-0.45, 1.26, 32.15], [-7.76, 5.27, 32.15], [-6.92, 3.93, 29.91], [-9.34, 5.28, 29.96], [-2.07, 3.94, 29.96], [-9.35, 2.59, 29.97]], "relaxed_positions_A": [[-4.17, 2.52, 6.89], [-1.56, 3.33, 8.05], [-0.88, 0.67, 8.04], [-2.36, 4.96, 8.79], [-4.88, 2.31, 8.6], [-4.03, 3.96, 9.14], [-3.33, 1.28, 9.12], [-0.75, 2.07, 10.41], [-1.61, 4.76, 10.58], [-3.97, 0.15, 11.7], [-3.23, 2.87, 11.72], [-4.88, 1.85, 12.26], [-2.43, 4.52, 12.3], [-1.64, 0.83, 12.85], [-0.87, 3.56, 12.87], [-3.2, 4.28, 14.04], [-4.1, 1.62, 14.13], [-1.56, 2.34, 15.31], [-0.8, 5.07, 15.32], [-2.43, 4.05, 15.88], [-4.86, 1.38, 15.88], [-4.07, 3.04, 16.44], [-3.3, 0.42, 16.45], [-0.77, 1.15, 17.63], [-1.66, 3.83, 17.72], [-4.0, 4.55, 18.89], [-3.23, 1.94, 18.91], [-4.86, 0.92, 19.47], [-2.43, 3.59, 19.47], [-1.64, 5.25, 20.02], [-0.87, 2.63, 20.04], [-3.2, 3.36, 21.21], [-4.1, 0.7, 21.3], [-1.56, 1.42, 22.48], [-0.8, 4.15, 22.49], [-2.4, 3.13, 23.05], [-4.87, 0.44, 23.05], [-4.1, 2.16, 23.5], [-3.3, 4.82, 23.62], [-0.74, 0.48, 24.88], [-1.75, 3.26, 25.11], [-4.52, 5.21, 27.9], [-3.64, 1.19, 25.68], [-5.39, 0.83, 26.43], [-3.1, 2.86, 26.51], [-2.06, 4.15, 27.7], [-1.95, 1.23, 28.0], [-4.55, 2.48, 27.83], [-9.03, 2.52, 6.89], [-6.42, 3.33, 8.05], [-5.75, 0.67, 8.04], [-7.23, 4.96, 8.79], [-0.01, 2.31, 8.6], [-8.9, 3.96, 9.14], [-8.2, 1.28, 9.12], [-5.62, 2.07, 10.41], [-6.48, 4.76, 10.58], [-8.84, 0.15, 11.7], [-8.1, 2.87, 11.72], [-0.01, 1.85, 12.26], [-7.29, 4.52, 12.3], [-6.5, 0.83, 12.85], [-5.73, 3.56, 12.87], [-8.06, 4.28, 14.04], [-8.96, 1.62, 14.13], [-6.43, 2.34, 15.31], [-5.66, 5.07, 15.32], [-7.3, 4.05, 15.88], [0.0, 1.38, 15.88], [-8.93, 3.04, 16.44], [-8.17, 0.42, 16.45], [-5.63, 1.15, 17.63], [-6.53, 3.83, 17.72], [-8.86, 4.55, 18.89], [-8.09, 1.94, 18.91], [0.0, 0.92, 19.47], [-7.3, 3.59, 19.47], [-6.5, 5.25, 20.02], [-5.73, 2.63, 20.04], [-8.06, 3.36, 21.21], [-8.96, 0.7, 21.3], [-6.43, 1.42, 22.48], [-5.66, 4.15, 22.49], [-7.26, 3.14, 23.04], [-9.71, 0.48, 23.05], [-8.86, 2.14, 23.59], [-8.09, 4.89, 23.53], [-5.68, 5.2, 24.78], [-6.48, 2.26, 25.35], [-8.86, 3.73, 25.54], [-9.33, 5.3, 27.88], [-0.62, 4.6, 26.37], [-8.02, 2.35, 26.58], [-6.82, 4.0, 28.0], [-6.89, 1.16, 27.77], [-9.52, 2.66, 27.86], [-3.79, 3.93, 41.03], [-6.23, 5.28, 41.06], [-3.84, 1.26, 41.07], [-6.23, 2.59, 41.06], [-5.4, 1.26, 38.93], [-2.96, 5.27, 38.86], [-5.39, 3.94, 38.86], [-2.96, 2.6, 38.86], [-6.99, 3.94, 36.62], [-4.56, 2.6, 36.62], [-6.99, 1.26, 36.62], [-4.56, 5.27, 36.62], [-3.72, 3.94, 34.39], [-6.16, 5.27, 34.37], [-3.71, 1.27, 34.37], [-6.16, 2.6, 34.38], [-5.31, 1.26, 32.07], [-2.88, 5.28, 32.12], [-5.34, 3.94, 32.13], [-2.87, 2.6, 32.12], [-2.04, 1.27, 29.87], [-4.47, 2.6, 29.96], [-6.92, 1.27, 29.96], [-4.47, 5.26, 29.96], [-8.65, 1.26, 41.03], [-1.36, 2.61, 41.06], [-8.71, 3.93, 41.07], [-1.37, 5.26, 41.06], [-0.54, 3.94, 38.93], [-7.82, 2.6, 38.86], [-0.52, 1.26, 38.86], [-7.83, 5.27, 38.86], [-2.13, 1.26, 36.62], [-9.43, 5.28, 36.62], [-2.13, 3.94, 36.62], [-9.43, 2.6, 36.62], [-8.59, 1.27, 34.39], [-1.29, 2.6, 34.37], [-8.58, 3.94, 34.37], [-1.29, 5.27, 34.37], [-0.45, 3.94, 32.07], [-7.74, 2.61, 32.13], [-0.47, 1.26, 32.13], [-7.74, 5.27, 32.12], [-6.91, 3.94, 29.87], [-9.33, 5.29, 29.96], [-2.06, 3.94, 29.94], [-9.34, 2.59, 29.96]], "largest_force_eV_per_A": 0.063}, "notes_on_the_results": {"warnings": ["ZnPdF₆'s bare levels, and so the dipole, are those of its partly filled plane, and may be far from a real surface's. So may the line-up, where the crystals hardly bond.", "The joined cell has rearranged, moving an atom of F in ZnPdF₆ by 2.5 Å, and another search could end elsewhere.", "The crystals have begun to react or mix, and the values include that. These atoms have lost at least half of their shortest bonds to their own crystal, and are bonded to the other: 2 F of ZnPdF₆ (from Pd to Ir) and 2 F of ZnPdF₆ (from Zn to Ta)."]}, "run_times": ["structure search with the learned potential PET-MAD and D3 (144 atoms): 500 s on 16 vCPUs (AMD EPYC).", "r²SCAN+rVV10 potentials and edges of a bulk crystal in our DFT code (8 atoms): 8 s on 16 vCPUs (AMD EPYC).", "HSE06 band edges of a bulk crystal in our DFT code (8 atoms): 15 s on 16 vCPUs (AMD EPYC).", "r²SCAN+rVV10 relaxation of a slab in our DFT code, 3 runs (48 to 144 atoms): 63 to 663 s each on 16 vCPUs (AMD EPYC).", "r²SCAN+rVV10 single point of a slab in our DFT code (144 atoms): 261 s on 60 vCPUs (AMD EPYC).", "r²SCAN+rVV10 single point of a slab in our DFT code, 2 runs (48 to 96 atoms): 58 to 118 s each on 16 vCPUs (AMD EPYC)."]}